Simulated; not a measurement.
{"series": "Guests at the Σ11 (332)[1-10] symmetric tilt boundary of Mo (bcc)", "what_changes": "the guest", "about": "These values are gathered from the members' own records, and the series may have further members that aren't given here. A pair of members is compared in the methods that have both. The methods disagree on it if two put it in opposite orders, each by more than any stated margin, and it's otherwise too close to tell if one is within that margin. Signs are counted likewise. A percentage is null where the mean size is within the margin. Agreement between methods doesn't show that they're right.", "quantities": [{"quantity": "segregation energy, in eV: the guest's lowest form at the boundary less its lowest in the bulk, so negative where it's bound", "methods_and_checks": [{"for": ["H", "B", "C", "N", "O", "F", "Mg", "Al", "Si", "P", "S", "Cl", "Ar", "Sc", "Ti", "V", "Ni", "Cu", "Zn", "Ga", "Ge", "As", "Y", "Zr", "Nb", "Ru", "Rh", "Pd", "Ag", "In", "Sn", "Sb", "Hf", "Ta", "W", "Re", "Au", "Bi"], "about": "r²SCAN relaxations, from a learned potential's search, with the other methods as single points on those structures, scaled to their own lattices. They're at 0 K, with one guest in a small periodic cell. In our tests on 14 cases in metals, twice the area moved the lowest segregation energy by 0.04 eV on average (6% of the mean size, and at most 0.20 eV), and the change in the work of separation by 0.05 eV on average (5% of the mean size, and at most 0.39 eV). Harder searches on other potentials found a form over 0.05 eV lower, in the bulk or at the boundary, in none of 40 random cases, and on the faces in 1 of 40. This sort missed its lab check, of segregation energies in metals. Differences between guests' enthalpies in one metal were off by 0.43 eV, or 139% of their measured size. The median of three of our higher-energy boundaries stood for a polycrystal. Ours is the lowest site's energy at 0 K, while a measurement is made hot, and averages over many sites."}, {"for": ["Mn"], "about": "r²SCAN relaxations, from a learned potential's search, with the other methods as single points on those structures, scaled to their own lattices. They're at 0 K, with one guest in a small periodic cell. In our tests on 14 cases in metals, twice the area moved the lowest segregation energy by 0.04 eV on average (6% of the mean size, and at most 0.20 eV), and the change in the work of separation by 0.05 eV on average (5% of the mean size, and at most 0.39 eV). Harder searches on other potentials found a form over 0.05 eV lower, in the bulk or at the boundary, in none of 40 random cases, and on the faces in 1 of 40. This sort missed its lab check, of segregation energies in metals. Differences between guests' enthalpies in one metal were off by 0.43 eV, or 139% of their measured size. The median of three of our higher-energy boundaries stood for a polycrystal. Ours is the lowest site's energy at 0 K, while a measurement is made hot, and averages over many sites."}], "members": [{"member": "H", "r²SCAN": -0.83, "PBEsol": -0.85, "RPBE": -0.77}, {"member": "B", "r²SCAN": -2.35, "PBEsol": -2.3, "RPBE": -2.07}, {"member": "C", "r²SCAN": -2.14, "PBEsol": -2.15, "RPBE": -1.98}, {"member": "N", "r²SCAN": -2.26, "PBEsol": -2.26, "RPBE": -2.09}, {"member": "O", "r²SCAN": -2.6, "PBEsol": -2.56, "RPBE": -2.38}, {"member": "F", "r²SCAN": -2.44, "PBEsol": -2.29, "RPBE": -2.09}, {"member": "Mg", "r²SCAN": -0.31, "PBEsol": -0.26, "RPBE": -0.28}, {"member": "Al", "r²SCAN": -0.19, "PBEsol": -0.07, "RPBE": -0.12}, {"member": "Si", "r²SCAN": -0.68, "PBEsol": -0.51, "RPBE": -0.57}, {"member": "P", "r²SCAN": -1.43, "PBEsol": -1.2, "RPBE": -1.32}, {"member": "S", "r²SCAN": -2.26, "PBEsol": -1.93, "RPBE": -1.96}, {"member": "Cl", "r²SCAN": -1.83, "PBEsol": -1.56, "RPBE": -1.46}, {"member": "Ar", "r²SCAN": -1.92, "PBEsol": -1.51, "RPBE": -1.67}, {"member": "Sc", "r²SCAN": -0.55, "PBEsol": -0.48, "RPBE": -0.52}, {"member": "Ti", "r²SCAN": 0.1, "PBEsol": 0.13, "RPBE": 0.09}, {"member": "V", "r²SCAN": 0.07, "PBEsol": 0.06, "RPBE": 0.06}, {"member": "Mn", "r²SCAN": -0.51, "PBEsol": -0.88, "RPBE": -0.64}, {"member": "Ni", "r²SCAN": -1.54, "PBEsol": -1.4, "RPBE": -1.3}, {"member": "Cu", "r²SCAN": -1.1, "PBEsol": -0.96, "RPBE": -0.89}, {"member": "Zn", "r²SCAN": -0.66, "PBEsol": -0.51, "RPBE": -0.48}, {"member": "Ga", "r²SCAN": -0.56, "PBEsol": -0.42, "RPBE": -0.43}, {"member": "Ge", "r²SCAN": -0.73, "PBEsol": -0.56, "RPBE": -0.59}, {"member": "As", "r²SCAN": -0.98, "PBEsol": -0.76, "RPBE": -0.81}, {"member": "Y", "r²SCAN": -1.52, "PBEsol": -1.4, "RPBE": -1.42}, {"member": "Zr", "r²SCAN": -0.81, "PBEsol": -0.73, "RPBE": -0.72}, {"member": "Nb", "r²SCAN": -0.22, "PBEsol": -0.19, "RPBE": -0.18}, {"member": "Ru", "r²SCAN": -1.33, "PBEsol": -1.25, "RPBE": -1.2}, {"member": "Rh", "r²SCAN": -1.63, "PBEsol": -1.52, "RPBE": -1.45}, {"member": "Pd", "r²SCAN": -1.49, "PBEsol": -1.37, "RPBE": -1.3}, {"member": "Ag", "r²SCAN": -1.02, "PBEsol": -0.91, "RPBE": -0.86}, {"member": "In", "r²SCAN": -0.74, "PBEsol": -0.75, "RPBE": -0.76}, {"member": "Sn", "r²SCAN": -0.74, "PBEsol": -0.76, "RPBE": -0.76}, {"member": "Sb", "r²SCAN": -0.81, "PBEsol": -0.83, "RPBE": -0.83}, {"member": "Hf", "r²SCAN": -0.61, "PBEsol": -0.57, "RPBE": -0.59}, {"member": "Ta", "r²SCAN": -0.11, "PBEsol": -0.11, "RPBE": -0.11}, {"member": "W", "r²SCAN": 0.01, "PBEsol": 0.01, "RPBE": 0.01}, {"member": "Re", "r²SCAN": -0.51, "PBEsol": -0.48, "RPBE": -0.48}, {"member": "Au", "r²SCAN": -1.42, "PBEsol": -1.3, "RPBE": -1.25}, {"member": "Bi", "r²SCAN": -1.41, "PBEsol": -1.4, "RPBE": -1.39}], "agreement": {"margin": 0.05, "PBEsol against r²SCAN": {"on_each_member's_sign": {"agree": 38, "disagree": 0, "too_close_to_tell": 1}, "on_each_pair's_order": {"agree": 675, "disagree": 12, "too_close_to_tell": 54}, "mean_difference": 0.0838, "mean_absolute_difference_as_percent_of_the_mean_size": 9.9, "mean_absolute_difference_in_changes_between_members_as_percent_of_their_mean_size": 14.8}, "RPBE against r²SCAN": {"on_each_member's_sign": {"agree": 38, "disagree": 0, "too_close_to_tell": 1}, "on_each_pair's_order": {"agree": 678, "disagree": 4, "too_close_to_tell": 59}, "mean_difference": 0.115, "mean_absolute_difference_as_percent_of_the_mean_size": 11.6, "mean_absolute_difference_in_changes_between_members_as_percent_of_their_mean_size": 15.0}}}, {"quantity": "change in the ideal work of separation, in eV for each guest, when the boundary is parted into two free faces, with the guest in its lowest form on or just under either face", "methods_and_checks": [{"for": ["H", "B", "C", "N", "O", "F", "Mg", "Al", "Si", "P", "S", "Cl", "Ar", "Sc", "Ti", "V", "Ni", "Cu", "Zn", "Ga", "Ge", "As", "Y", "Zr", "Nb", "Ru", "Rh", "Pd", "Ag", "In", "Sn", "Sb", "Hf", "Ta", "W", "Re", "Au", "Bi"], "about": "r²SCAN relaxations, from a learned potential's search, with the other methods as single points on those structures, scaled to their own lattices. They're at 0 K, with one guest in a small periodic cell. In our tests on 14 cases in metals, twice the area moved the lowest segregation energy by 0.04 eV on average (6% of the mean size, and at most 0.20 eV), and the change in the work of separation by 0.05 eV on average (5% of the mean size, and at most 0.39 eV). Harder searches on other potentials found a form over 0.05 eV lower, in the bulk or at the boundary, in none of 40 random cases, and on the faces in 1 of 40. This sort passed its lab check, of the sign of a guest's effect on cohesion in metals. Most of those measurements are loose, and the size of the change is unchecked."}, {"for": ["Mn"], "about": "r²SCAN relaxations, from a learned potential's search, with the other methods as single points on those structures, scaled to their own lattices. They're at 0 K, with one guest in a small periodic cell. In our tests on 14 cases in metals, twice the area moved the lowest segregation energy by 0.04 eV on average (6% of the mean size, and at most 0.20 eV), and the change in the work of separation by 0.05 eV on average (5% of the mean size, and at most 0.39 eV). Harder searches on other potentials found a form over 0.05 eV lower, in the bulk or at the boundary, in none of 40 random cases, and on the faces in 1 of 40. This sort passed its lab check, of the sign of a guest's effect on cohesion in metals. Most of those measurements are loose, and the size of the change is unchecked."}], "members": [{"member": "H", "r²SCAN": -0.58, "PBEsol": -0.45, "RPBE": -0.58}, {"member": "B", "r²SCAN": 0.31, "PBEsol": 0.28, "RPBE": 0.31}, {"member": "C", "r²SCAN": 0.69, "PBEsol": 0.79, "RPBE": 0.59}, {"member": "N", "r²SCAN": -0.14, "PBEsol": -0.08, "RPBE": -0.3}, {"member": "O", "r²SCAN": -1.21, "PBEsol": -1.2, "RPBE": -1.34}, {"member": "F", "r²SCAN": -3.3, "PBEsol": -3.4, "RPBE": -3.54}, {"member": "Mg", "r²SCAN": -1.55, "PBEsol": -1.7, "RPBE": -1.42}, {"member": "Al", "r²SCAN": -0.67, "PBEsol": -0.85, "RPBE": -0.66}, {"member": "Si", "r²SCAN": -0.66, "PBEsol": -0.76, "RPBE": -0.68}, {"member": "P", "r²SCAN": -1.28, "PBEsol": -1.23, "RPBE": -1.18}, {"member": "S", "r²SCAN": -2.25, "PBEsol": -1.98, "RPBE": -2.24}, {"member": "Cl", "r²SCAN": -4.77, "PBEsol": -4.35, "RPBE": -4.75}, {"member": "Ar", "r²SCAN": -6.49, "PBEsol": -6.2, "RPBE": -6.62}, {"member": "Sc", "r²SCAN": -1.0, "PBEsol": -1.09, "RPBE": -0.9}, {"member": "Ti", "r²SCAN": -0.25, "PBEsol": -0.36, "RPBE": -0.22}, {"member": "V", "r²SCAN": -0.19, "PBEsol": -0.17, "RPBE": -0.17}, {"member": "Mn", "r²SCAN": -0.45, "PBEsol": 0.28, "RPBE": -0.07}, {"member": "Ni", "r²SCAN": 0.23, "PBEsol": 0.12, "RPBE": 0.05}, {"member": "Cu", "r²SCAN": -0.29, "PBEsol": -0.43, "RPBE": -0.48}, {"member": "Zn", "r²SCAN": -0.77, "PBEsol": -0.94, "RPBE": -0.93}, {"member": "Ga", "r²SCAN": -0.91, "PBEsol": -1.07, "RPBE": -1.0}, {"member": "Ge", "r²SCAN": -1.26, "PBEsol": -1.35, "RPBE": -1.29}, {"member": "As", "r²SCAN": -2.0, "PBEsol": -2.01, "RPBE": -1.97}, {"member": "Y", "r²SCAN": -1.98, "PBEsol": -1.98, "RPBE": -1.77}, {"member": "Zr", "r²SCAN": -0.42, "PBEsol": -0.49, "RPBE": -0.35}, {"member": "Nb", "r²SCAN": 0.03, "PBEsol": -0.02, "RPBE": 0.04}, {"member": "Ru", "r²SCAN": 0.54, "PBEsol": 0.52, "RPBE": 0.42}, {"member": "Rh", "r²SCAN": 0.36, "PBEsol": 0.33, "RPBE": 0.19}, {"member": "Pd", "r²SCAN": -0.28, "PBEsol": -0.31, "RPBE": -0.48}, {"member": "Ag", "r²SCAN": -1.27, "PBEsol": -1.29, "RPBE": -1.47}, {"member": "In", "r²SCAN": -1.68, "PBEsol": -1.72, "RPBE": -1.66}, {"member": "Sn", "r²SCAN": -1.92, "PBEsol": -1.9, "RPBE": -1.84}, {"member": "Sb", "r²SCAN": -2.53, "PBEsol": -2.42, "RPBE": -2.37}, {"member": "Hf", "r²SCAN": -0.09, "PBEsol": -0.21, "RPBE": -0.08}, {"member": "Ta", "r²SCAN": 0.11, "PBEsol": 0.11, "RPBE": 0.11}, {"member": "W", "r²SCAN": 0.0, "PBEsol": 0.0, "RPBE": 0.0}, {"member": "Re", "r²SCAN": 0.41, "PBEsol": 0.4, "RPBE": 0.37}, {"member": "Au", "r²SCAN": -0.74, "PBEsol": -0.79, "RPBE": -0.95}, {"member": "Bi", "r²SCAN": -3.27, "PBEsol": -3.15, "RPBE": -3.1}], "agreement": {"margin": 0.05, "PBEsol against r²SCAN": {"on_each_member's_sign": {"agree": 36, "disagree": 1, "too_close_to_tell": 2}, "on_each_pair's_order": {"agree": 701, "disagree": 11, "too_close_to_tell": 29}, "mean_difference": 0.0115, "mean_absolute_difference_as_percent_of_the_mean_size": 9.0, "mean_absolute_difference_in_changes_between_members_as_percent_of_their_mean_size": 11.0}, "RPBE against r²SCAN": {"on_each_member's_sign": {"agree": 36, "disagree": 0, "too_close_to_tell": 3}, "on_each_pair's_order": {"agree": 702, "disagree": 12, "too_close_to_tell": 27}, "mean_difference": -0.0208, "mean_absolute_difference_as_percent_of_the_mean_size": 8.4, "mean_absolute_difference_in_changes_between_members_as_percent_of_their_mean_size": 9.8}}}]}